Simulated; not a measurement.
{"formula": "Ag11In9", "space_group": "P2/m", "property": "Bader charges", "method": {"name": "r²SCAN, with Bader's analysis of the density", "program": "our DFT code", "known_error": "In our tests on over 100 crystals, our DFT code's and VASP's mean charges of an element differed by 0.01 e in the median, and by about 0.3 e at most, in perchlorates, where our DFT code's match a calculation with all the electrons."}, "notes": ["Sites are numbered by element in the order of the structure's list, and are given only where an element's atoms differ by 0.05 e or more.", "A Bader charge is not an oxidation state: in a salt it's usually smaller, and in an alloy it also counts how the atoms share the space.", "Our own script averages the atoms' charges, and gives any maximum of the density on a bond between two like atoms of a non-metal or metalloid to those atoms.", "Electrons between the atoms, as in an electride, count as an atom's unless the density has a maximum there."], "structure": {"cell": {"a": 7.906, "b": 4.654, "c": 11.268, "beta": 90.71}, "sites": [["Ag", "1a", 0, 0, 0], ["Ag", "1c", 0, 0, 0.5], ["Ag", "1e", 0.5, 0.5, 0], ["Ag", "2m", 0.0256, 0, 0.7561], ["Ag", "2m", 0.337, 0, 0.6093], ["Ag", "2n", 0.16, 0.5, 0.89], ["Ag", "2n", 0.4796, 0.5, 0.7466], ["In", "1h", 0.5, 0.5, 0.5], ["In", "2m", 0.3051, 0, 0.3366], ["In", "2m", 0.3661, 0, 0.8852], ["In", "2n", 0.1199, 0.5, 0.6194], ["In", "2n", 0.1908, 0.5, 0.1501]], "relaxed_in": "r²SCAN", "starting_structure": "a guess, made by putting other elements into another crystal's structure, and relaxing or resizing it with learned potentials"}, "values": {"mean_charges_e": {"Ag": -0.27, "In": 0.33}, "charges_of_unlike_sites_e": {"Ag1": -0.13, "Ag2": -0.28, "Ag3": -0.3, "Ag4": -0.28, "Ag5": -0.3, "Ag6": -0.25, "Ag7": -0.32, "In1": 0.24, "In2": 0.27, "In3": 0.39, "In4": 0.37, "In5": 0.35}, "mean_basin_volumes_Å3": {"Ag": 19.5, "In": 22.2}}, "ground_state": {"method": "r²SCAN", "program": "our DFT code", "energy_above_hull_meV_per_atom": 8, "magnetic_order": "none"}, "run_times": {"this_property": ["Our DFT code, r²SCAN single point with Bader charges (20 atoms, 240 k-points): 90 s on 16 vCPUs (Intel Xeon)."]}}